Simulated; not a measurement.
{"reaction": "WOF4 + SiCl2 → WO(SiCl2F)F3", "what": "Insertion in the gas: SiCl2 inserts into the W–F bond.", "about": "One reaction of two uncharged molecules in the gas. The first is a precursor for atomic layer or chemical vapour deposition, a fragment of one or the product of its earlier exchanges, and the other a co-reactant, etchant, by-product or radical that it may meet. Such reactions run where doses overlap, and are only analogues of those on a surface. The reaction was listed by rule, so the same pair may react faster in another way, and its molecules may never have been made. Each is taken as a monomer, though some, such as BH3 and many of Al's, dimerise. Formulas show which atoms are joined, and no multiple bonds.", "method": {"program": "PySCF 2.15.1, in Gaussian basis sets with density fitting. Elements beyond Kr have scalar-relativistic core potentials, and lighter ones no relativity.", "search": "The learned potential OrbMol-v2 searched each molecule's shapes, conformers and spins. It sought the path from random guesses with the bonds half made, and by drawing the free molecules together, and followed each saddle down on both sides. Isomers of one complex are taken to interconvert freely.", "structures": "The lowest few forms of each molecule and the lowest path's saddles were relaxed in ωB97X-D3(BJ), in def2-TZVP with def2-SVP on C and H. So were that path's intermediates, and the reactants' complex and the deepest one where the potential binds them by over 34 kJ/mol, in one whole spin. That functional also gave the harmonic vibrations (by finite differences), the dipoles, the Mayer bond orders and the Hirshfeld charges, whose free atoms are spherical, spin-restricted Hartree–Fock ones.", "energies": "Single points on those structures in def2-TZVPD, with no counterpoise correction. ωB97M-V is the main method, and each molecule has the spin that is lowest in it. Open shells are unrestricted, and so is a singlet saddle, pair's complex or molecule with a partly filled d shell, where ωB97X-D3(BJ) finds that lower. Those states were tested for stability only in that functional, from which the others start. The d⁰ molecules of Cr, Ru and Os were tested too, unless a doubt says otherwise, but are taken as open shells only where all four functionals prefer that by 8 kJ/mol or more, since exact exchange favours it. Other singlet molecules are restricted and untested. r²SCAN has no exact exchange, and usually puts barriers too low. Spin–orbit coupling is left out, but for the levels of free O, OH and halogen atoms, which are from separate first-order PBE0 runs in our DFT code.", "CCSD(T)": "On restricted Hartree–Fock orbitals with a frozen core, in def2-TZVPP, plus MP2's change on going to def2-QZVPP. It isn't extrapolated to a complete basis. Transition metals' outer s and p shells, and the d shells of Ga to Br and In to I, are correlated in these valence bases with no counterpoise correction, which overbinds their saddles and complexes (by up to 26 kJ/mol, or 39%, in a few tests in MP2).", "thermal_terms": "Ideal gases at 1 bar, of rigid rotors with unscaled harmonic vibrations, each in one conformer. The entropy of modes under about 100 cm⁻¹ is damped by Grimme's formula. All the methods share these terms.", "rates": "Transition-state theory from the free reactants over each saddle, with Eckart's tunnelling. That is in series with their meeting, as hard spheres 5 Å across, and with the products' parting, by detailed balance with such a meeting (or for a single product, with its falling apart at kT/h). They're forward rates, in the limit of high pressure, with any complex in a steady state. An error of 10 kJ/mol changes one eightfold at 300 °C. The shared entropies' error can be tenfold too, and isn't in the spread."}, "known_errors": ["Against measurements on small molecules, ωB97M-V missed three of our five marks. Its reaction enthalpies are off by 7 kJ/mol on average (8%) in 27 cases with no transition metal, which passed, and by 20 (24%) in 14 with one, which missed. Its 16 rates of abstraction are off threefold on average, which passed. Its 12 other rates are off twentyfold, and their changes between like cases by 106%, which missed. The worst are its only two of transition metals: Ti(NMe2)4 with NH3 is ten million times too slow, for no known reason, and Fe(CO)4 with H2, which changes spin, 20,000 times too fast. Its 20 activation energies are off by 7 kJ/mol (42%), which missed. In that order CCSD(T), which lacks that Ti case, is off by 6%, 16%, elevenfold, eightfold and 21%. Four more cases have no calculated rate. Nearly all the rates are of silanes and germanes, and none is of Mo, W, Ru, Rh or Ir, nor of an exchange between centres, a silylation, an addition to an oxo or a transfer of O.", "In 47 random cases with a rate, most of them small, a separate search from other random starts gave one over ten times higher in 1 (2%), by 300,000 times, and over ten times lower in 2.", "DFT refines only the potential's lowest saddle for a stage, unless that fails. "], "molecules": {"WOF4": {"spin": "singlet", "reacting_bonds": ["W–F 1.85 Å, order 1.02"], "charges_e": ["W +1.01"], "dipole_D": 0.39, "symmetry_number": 4}, "SiCl2": {"spin": "singlet", "dipole_D": 0.89, "symmetry_number": 2}, "WO(SiCl2F)F3": {"spin": "singlet", "reacting_bonds": ["W–Si 2.56 Å, order 0.86", "Si–F 1.59 Å, order 1.18"], "charges_e": ["W +0.82", "Si +0.31"], "dipole_D": 0.57, "symmetry_number": 1}}, "the_parted_bond_in_the_product": "W–F 3.49 Å, order 0.00", "reaction_enthalpy_at_298_K_kJ_mol": {"ωB97M-V": -139.6, "PW6B95-D3(BJ)": -144.7, "PBE0-D3(BJ)": -154.2, "r²SCAN-D4": -150.8, "CCSD(T)": -148.5, "range": "14.6 kJ/mol, 10% of their mean size", "signs": "agree"}, "of_which_zero_point_kJ_mol": 5.9, "reaction_entropy_at_298_K_J_mol_K": -153.2, "ωB97M-V_reaction_free_energy_at_1_bar_kJ_mol": {"100 °C": -81.5, "200 °C": -65.1, "300 °C": -48.6, "400 °C": -32.2}, "paths": [{"whole_spin": "singlet", "tries": 192, "path": "The lowest found. A lower one may exist.", "stages": [{"saddle_between": "the reactants' complex and the product, by descents in DFT", "imaginary_mode_cm-1": "275i", "enthalpy_over_the_free_reactants_at_298_K_kJ_mol": {"ωB97M-V": -11.6, "PW6B95-D3(BJ)": -18.1, "PBE0-D3(BJ)": -20.7, "r²SCAN-D4": -26.3, "CCSD(T)": -14.6, "range": "14.7 kJ/mol, 81% of their mean size", "signs": "agree"}, "of_which_zero_point_kJ_mol": 2.3, "entropy_at_298_K_J_mol_K": -168.6, "parting": ["W–F 2.00 Å, order 0.61"], "forming": ["W–Si 2.74 Å, order 0.42", "Si–F 2.13 Å, order 0.33"], "charge_on_the_first_reactants_atoms_e": -0.07, "structure_Å": "W 0.00 0.00 0.00; F 1.73 -0.55 0.29; F -1.59 1.00 -0.70; F -0.04 -0.96 -1.58; F 0.28 1.45 1.12; O -0.94 -0.97 0.98; Cl -0.57 3.95 -1.29; Si -0.11 2.05 -1.82; Cl -0.86 1.80 -3.69"}], "lowest_complexes_found": [{"what": "the reactants' complex", "enthalpy_over_the_free_reactants_at_298_K_kJ_mol": {"ωB97M-V": -41.0, "PW6B95-D3(BJ)": -40.1, "PBE0-D3(BJ)": -35.2, "r²SCAN-D4": -37.5, "range": "5.8 kJ/mol, 15% of their mean size", "signs": "agree"}, "entropy_at_298_K_J_mol_K": -159.2, "parting": ["W–F 2.00 Å, order 0.55"], "forming": ["W–Si 3.37 Å, order 0.00", "Si–F 1.96 Å, order 0.43"], "other_bonds_between_the_two": ["W–Cl 2.66 Å, order 0.39"], "charge_on_the_first_reactants_atoms_e": 0.02}]}], "rates": {"°C": [100, 200, 300, 400], "log10_rate_constant_cm3_per_molecule_and_s": {"ωB97M-V": [-13.7, -13.9, -14.0, -14.1], "PW6B95-D3(BJ)": [-12.8, -13.2, -13.4, -13.6], "PBE0-D3(BJ)": [-12.4, -12.9, -13.2, -13.4], "r²SCAN-D4": [-11.6, -12.3, -12.7, -13.0], "CCSD(T)": [-13.3, -13.6, -13.8, -13.9], "range": [2.1, 1.6, 1.3, 1.1]}, "ωB97M-V_log10_chance_per_collision": [-4.1, -4.4, -4.5, -4.6], "ωB97M-V_limited_at_300_°C_by": "a saddle", "ωB97M-V_tunnelling_factor_at_the_highest_saddle": [1.0, 1.0, 1.0, 1.0]}, "doubts": ["A single product has to lose its energy in collisions, so at a reactor's low pressure the rate can be far lower, or the product may fall apart in another way.", "Some of these results are doubtful; see the notes after them."], "notes_on_the_results": {"doubts": ["Its highest saddle lies below the free reactants in electronic energy, where transition-state theory overstates the rate. No barrier was sought on the way into the complex before it."]}, "run_times": ["search over shapes, conformers and spins, with the learned potential OrbMol-v2, 3 runs (3 to 9 atoms): 10 to 37 s each on 4 vCPUs (AMD EPYC).", "ωB97X-D3(BJ) relaxations and vibrations, and single points in four functionals, in PySCF (6 atoms): 185 s on 8 vCPUs (AMD EPYC).", "ωB97X-D3(BJ) relaxations and vibrations, and single points in four functionals, in PySCF (3 atoms): 74 s on 4 vCPUs (AMD EPYC).", "ωB97X-D3(BJ) relaxations and vibrations, and single points in four functionals, in PySCF (9 atoms): 591 s on 16 vCPUs (AMD EPYC).", "search for a reaction's path, with the learned potential OrbMol-v2, 2 runs (9 atoms): 136 to 302 s each on 16 vCPUs (AMD EPYC, Intel Xeon).", "ωB97X-D3(BJ) saddle search and vibrations, and single points in four functionals, in PySCF (9 atoms): 1,672 s on 16 vCPUs (AMD EPYC).", "ωB97X-D3(BJ) relaxation of a complex, its vibrations, and single points in four functionals, in PySCF (9 atoms): 647 s on 16 vCPUs (AMD EPYC).", "CCSD(T) in a triple-zeta basis, and MP2 in that and a quadruple-zeta one, in PySCF, 2 runs (9 atoms): 1,934 to 3,214 s each on 16 vCPUs (AMD EPYC, Intel Xeon).", "CCSD(T) in a triple-zeta basis, and MP2 in that and a quadruple-zeta one, in PySCF (6 atoms): 486 s on 8 vCPUs (AMD EPYC).", "CCSD(T) in a triple-zeta basis, and MP2 in that and a quadruple-zeta one, in PySCF (3 atoms): 32 s on 4 vCPUs (AMD EPYC)."]}